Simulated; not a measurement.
{"formula": "BaBAsS4", "space_group": "Pnma", "property": "band gap", "method": {"name": "HSE06, without phonons or spin–orbit coupling, but for the values that name the coupling", "program": "dft", "known_error": "In our tests on 150 semiconductors to which it gave 1 to 4 eV, HSE06 missed the measured gap by 0.3 eV on average, and was up to about 1 eV too narrow in ionic ones."}, "notes": ["HSE06's band edges were sought on its k-mesh, at points where the ground state's bands lie at or near their edges, and where its own levels pointed to a narrower gap. So a place that symmetry doesn't fix is usually taken from those bands, and is only rough.", "Coordinates of k are in the reciprocal axes of the conventional cell."], "values": {"band_gap_eV": 3.34, "gap_type": "indirect, but nearly direct", "valence_top_at": "near k = (0, 0.25, 0)", "conduction_bottom_at": "zone-boundary point k = (0.5, 0, 0)", "least_direct_gap_eV": 3.35, "least_direct_gap_at": "Γ", "band_gap_with_spin_orbit_eV": 3.33}, "structure": {"cell": {"a": 9.589, "b": 6.13, "c": 11.722}, "sites": [["Ba", "4c", 0.0233, 0.25, 0.1697], ["B", "4c", 0.3095, 0.25, 0.955], ["As", "4c", 0.1967, 0.25, 0.524], ["S", "4c", 0.3416, 0.25, 0.1034], ["S", "4c", 0.4139, 0.25, 0.5872], ["S", "8d", 0.214, 0.5002, 0.3731]], "relaxed_in": "r²SCAN+rVV10", "starting_structure": "a guess, made by putting other elements into another crystal's structure, and relaxing or resizing it with learned potentials"}, "ground_state": {"method": "r²SCAN+rVV10", "program": "dft", "energy_above_hull_meV_per_atom": 0, "band_gap_eV": 2.66, "magnetic_order": "none"}, "notes_on_the_results": {"notes": ["The gap with spin–orbit coupling is HSE06's, less the 0.01 eV that the coupling takes from the gap in r²SCAN on this structure."]}, "run_times": {"this_property": ["HSE06 single point with band energies (28 atoms, 16 k-points, bands at 9 k-points): 57 s on 32 vCPUs (AMD EPYC).", "r²SCAN single point (28 atoms, 16 k-points): 21 s on 4 vCPUs (AMD EPYC).", "r²SCAN single point (28 atoms, 60 k-points): 15 s on 16 vCPUs (AMD EPYC).", "r²SCAN single point with band energies, 2 runs (28 atoms, 16 k-points): 18 s (bands at 36 k-points) and 28 s (bands at 55 k-points) on 16 vCPUs (AMD EPYC).", "r²SCAN+SOC single point with band energies (28 atoms, 16 k-points, with a search for the band edges over many further k-points): 34 s on 16 vCPUs (AMD EPYC).", "Together these used 57 vCPU-minutes.", "Of these, the runs added for a study of the band edges with spin–orbit coupling (methods run: r²SCAN, r²SCAN+SOC) used 27 vCPU-minutes.", "A calculation may also rest on runs that weren't added for it."]}}